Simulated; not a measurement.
{"material": "F-43m GaN(100) on Fm-3m CaS(100)", "family": "junctions of semiconductors and insulators", "design": {"substrate": "CaS", "film": "GaN F-43m", "fit": 1}, "method": "One abrupt interface between two stoichiometric slabs in vacuum, at 0 K, with the film strained to the substrate. Indices are on the axes of each space group's standard setting. Each crystal was relaxed beforehand in r²SCAN+rVV10 in VASP. The learned potential PET-MAD ranked its faces and endings, and with D3 chose the arrangement, and but for magnetic metals and some other magnets set the film's thinning and inner displacements and each slab's far face, which DFT holds as they are. r²SCAN+rVV10 in our DFT code (PAW, 480 eV, dipole correction) relaxed up to 6 Å on each side of the interface, and the same atoms of each slab alone, for up to three pairs of endings. The values are those of the pair with the highest work of separation less the cost of its two cuts, which is the potential's less what the bare slabs gain in DFT. Band edges are those of the unstrained bulk crystals in HSE06, plus any spin–orbit shift from r²SCAN in VASP, lined up by the atoms' potentials in each slab's middle, and followed to the interface along any field there.", "check_against_measurements": {"summary": "The valence offsets were compared with published measurements on 103 pairs, whatever face was measured, and the conduction offsets on 40, many of them derived from measured gaps. They were 0.91 and 0.93 eV off (root mean square). Half of the valence offsets were within 0.38 eV, but 19 missed by over 1 eV, and the worst by 3.9 eV. Sorted afterwards, those with a face that is said to be made neutral by a partly filled plane, or with a warning of a field, did no better than predicting no change, and those with a gap of over 6 eV were about 1.2 eV off. The work and the dipole are unchecked. About a fifth of the library was added after this comparison: most of its magnets, ordered alloys and semimetals, every crystal of over 24 atoms, and those with Pr, Nd or a noble gas.", "properties": {"valence offset": {"bar": "missed, with a mean error in a change of 0.92 eV, against a bar of 0.35 and 1.76 for predicting no change", "least_change_taken_as_resolved": "0.95 eV"}, "conduction offset": {"bar": "missed, with a mean error in a change of 0.70 eV, against a bar of 0.35 and 1.42 for predicting no change", "least_change_taken_as_resolved": "0.95 eV"}}}, "known_limit": "Our DFT code often warns that a k-mesh, which is shifted off Γ, lacks the crystal's symmetry. For 107 bulk crystals with that warning, the HSE06 gaps were within 0.1 eV of VASP's. Its effect on the slabs is untested.", "warnings": ["Nothing tests how far the two crystals would react in time, or whether this interface could be grown. Other faces, endings or oxygen contents can give very different values."], "caution": "Some of these results are doubtful; see the notes after them.", "substrate": {"formula": "CaS", "space_group": "Fm-3m", "lattice_lengths_A": [5.684, 5.684, 5.684], "face": "(100)", "cells_in_the_ending": 1, "outer_planes_before_relaxing": "CaS, CaS at 2.8 Å", "on_the_relaxed_bare_face": "each element's outermost atom lies at a depth of 0.0 Å for S and 0.1 Å for Ca", "hse06_gap_eV": 3.4, "r2scan_rvv10_gap_without_spin_orbit_coupling_eV": 2.75, "spin_orbit_coupling_included": false, "bare_ionisation_energy_eV": 5.33, "bare_electron_affinity_eV": 1.94}, "film": {"formula": "GaN", "space_group": "F-43m", "lattice_lengths_A": [4.497, 4.497, 4.497], "face": "(100)", "cells_in_the_ending": 2, "outer_planes_before_relaxing": "Ga, N₂ at 1.1 Å, Ga₂ at 2.2 Å", "on_the_relaxed_bare_face": "each element's outermost atom lies at a depth of 0.0 Å for Ga and 0.6 Å for N", "note": "The lattice lengths are the unstrained crystal's, and the bare levels the strained film's.", "hse06_gap_eV": 3.0, "r2scan_rvv10_gap_without_spin_orbit_coupling_eV": 2.14, "spin_orbit_coupling_included": true, "bare_ionisation_energy_eV": 5.44, "bare_electron_affinity_eV": 2.44}, "fit": "8 cells of GaN(100) on 5 of CaS(100), with [001] along [01-3], in 80.8 Å² and 214 atoms; the film is strained by −0.1% and −0.1% in the plane and +0.1% along its normal", "values": {"valence_offset_eV": 0.36, "conduction_offset_eV": -0.03, "work_of_separation_J_per_m2": 1.1, "shortest_distance_across_A": 2.26, "interface_dipole_eV": 0.47, "alignment": "between types I and II, as the two conduction edges are nearly level"}, "standard_errors": {}, "definitions": {"valence_offset_eV": "The film's valence edge less the substrate's.", "conduction_offset_eV": "The film's conduction edge less the substrate's.", "work_of_separation_J_per_m2": "The energy to part the interface into two relaxed slabs, with the film still strained.", "shortest_distance_across_A": "The shortest distance between an atom of the substrate and one of the film.", "interface_dipole_eV": "How far joining raises the film's levels against the substrate's, from where a common vacuum level puts them."}, "search": ["the learned potential PET-MAD, with D3's dispersion, relaxed 32 placings of 2 pairs of endings, and has a work of separation of 1.11 J/m² for this one", "CaS ends, before relaxing and in one cell of its face, in CaS, CaS at 2.8 Å", "GaN(100) is made neutral by a partly filled outer plane, and ends, before relaxing and in 2 cells of its face, in Ga, N₂ at 1.1 Å, Ga₂ at 2.2 Å"], "other_endings": ["in the same DFT with GaN ending in N, Ga₂ at 1.1 Å, N₂ at 2.2 Å, which ranks 0.11 J/m² behind: valence offset +0.35 eV, conduction offset −0.04 eV, dipole +4.23 eV and work of separation 1.36 J/m², with a bare ionisation energy of 9.21 eV for GaN and N–S nearest across (its joined cell's furthest atom, of S, moved 1.44 Å; less sure, for states deep in a bare slab's gap, a rearranged joined cell and the start of a reaction or of mixing)"], "bonding": "shortest distance across 2.26 Å (N–Ca, the film's atom first); contacts within 1.17 times their covalent radii and 0.7 Å of both atoms' shortest: N–Ca 6.2 per nm² at 2.26–2.87 Å, Ga–S 5.0 per nm² at 2.26–2.37 Å, Ga–Ca 3.7 per nm² at 2.90–2.99 Å", "structure": {"cell_A": [[4.019, 8.039, 0.0], [-8.039, 4.019, 0.0], [0.0, 0.0, 51.84]], "symbols": "Ca S Ca S Ca S Ca S Ca S Ca S Ca S Ca S Ca S Ca S Ca S Ca S Ca S Ca S Ca S Ca S Ca S Ca S Ca S Ca S Ca S Ca S Ca S Ca S Ca S Ca S Ca S Ca S Ca S Ca S Ca S Ca S Ca S Ca S Ca S Ga N N Ga Ga N N Ga Ga N N Ga Ga N N Ga Ga N N Ga Ga N N Ga Ga N N Ga Ga N N Ga Ga N N Ga Ga N N Ga Ga N N Ga Ga N N Ga Ga N N Ga Ga N N Ga Ga N N Ga Ga N N Ga Ga N N Ga Ga N N Ga Ga N N Ga Ga N N Ga Ga N N Ga Ga N N Ga Ga N N Ga Ga N N Ga Ga N N Ga Ga N N Ga Ga N N Ga Ga N N Ga Ga N N Ga Ga N N Ga Ga N N Ga Ga N N Ga Ga N N Ga Ga N N Ga Ga N N Ga Ga N N Ga", "substrate_atoms": 70, "positions_from_the_learned_potential_A": [[-4.02, 4.02, 6.7], [-2.01, 6.03, 6.61], [-2.01, 6.03, 9.45], [-4.02, 4.02, 9.49], [-4.02, 4.02, 12.31], [-2.01, 6.03, 12.31], [-2.01, 6.03, 15.15], [-4.02, 4.02, 15.15], [-4.02, 4.02, 18.0], [-2.01, 6.03, 18.0], [-2.04, 6.13, 20.83], [-3.98, 4.0, 20.87], [-3.96, 4.2, 23.65], [-2.05, 6.07, 23.75], [-4.02, 8.04, 6.7], [-2.01, 10.05, 6.61], [-2.01, 10.05, 9.45], [-4.02, 8.04, 9.49], [-4.02, 8.04, 12.31], [-2.01, 10.05, 12.31], [-2.01, 10.05, 15.15], [-4.02, 8.04, 15.15], [-4.02, 8.04, 18.0], [-2.01, 10.05, 18.0], [-1.97, 9.98, 20.81], [-4.02, 8.1, 20.79], [-4.09, 9.05, 25.24], [-1.84, 10.16, 23.76], [-4.02, 12.06, 6.7], [-6.03, 6.03, 6.61], [-6.03, 6.03, 9.45], [-4.02, 12.06, 9.49], [0.0, 0.0, 12.31], [-6.03, 6.03, 12.31], [-6.03, 6.03, 15.15], [0.0, 0.0, 15.15], [0.0, 0.0, 18.0], [-6.03, 6.03, 18.0], [-5.96, 6.09, 20.82], [-4.02, 12.01, 20.84], [-7.79, 4.16, 23.51], [-6.01, 6.07, 23.53], [0.0, 4.02, 6.7], [2.01, 6.03, 6.61], [2.01, 6.03, 9.45], [0.0, 4.02, 9.49], [0.0, 4.02, 12.31], [2.01, 6.03, 12.31], [2.01, 6.03, 15.15], [0.0, 4.02, 15.15], [0.0, 4.02, 18.0], [2.01, 6.03, 18.0], [1.97, 5.99, 20.85], [-0.07, 4.02, 20.85], [-0.08, 3.84, 23.6], [1.69, 6.03, 23.87], [0.0, 8.04, 6.7], [-2.01, 2.01, 6.61], [-2.01, 2.01, 9.45], [0.0, 8.04, 9.49], [0.0, 8.04, 12.31], [-2.01, 2.01, 12.31], [-2.01, 2.01, 15.15], [0.0, 8.04, 15.15], [0.0, 8.04, 18.0], [-2.01, 2.01, 18.0], [-2.04, 1.94, 20.79], [0.01, 8.02, 20.83], [-0.13, 8.03, 24.75], [-1.99, 1.86, 23.75], [-4.18, 4.98, 45.23], [-2.7, 10.58, 44.66], [-3.66, 3.4, 44.66], [-6.19, 5.98, 43.53], [-5.19, 2.97, 43.53], [-0.66, 9.5, 42.4], [-5.7, 4.47, 42.4], [-2.17, 9.0, 41.28], [-3.18, 1.96, 41.28], [-2.68, 10.51, 40.16], [-3.68, 3.47, 40.16], [-0.16, 7.99, 39.03], [-5.19, 2.97, 39.03], [-0.67, 9.5, 37.91], [-5.69, 4.48, 37.91], [-4.18, 4.98, 36.78], [-7.2, 3.97, 36.78], [-2.68, 10.51, 35.65], [-3.68, 3.47, 35.65], [-6.19, 5.98, 34.53], [-5.19, 2.97, 34.53], [-0.67, 9.5, 33.4], [-5.69, 4.48, 33.4], [-2.17, 9.0, 32.28], [-3.18, 1.96, 32.28], [-2.67, 10.51, 31.16], [-3.68, 3.47, 31.15], [-6.2, 5.97, 30.04], [-5.2, 2.99, 30.02], [-0.68, 9.51, 28.92], [-5.72, 4.48, 28.87], [-4.23, 4.99, 27.72], [-7.28, 3.99, 27.78], [-2.87, 10.42, 26.77], [-3.77, 3.5, 26.5], [-5.38, 2.88, 25.92], [-2.17, 9.0, 45.23], [-4.71, 6.56, 44.66], [-1.65, 7.42, 44.66], [-4.18, 10.0, 43.53], [-3.18, 6.99, 43.53], [-2.67, 5.48, 42.4], [-3.69, 8.49, 42.4], [-4.18, 4.98, 41.28], [-1.17, 5.98, 41.28], [-4.69, 6.49, 40.16], [-1.67, 7.49, 40.16], [-2.17, 3.97, 39.03], [-3.18, 6.99, 39.03], [-2.68, 5.48, 37.91], [-3.68, 8.5, 37.91], [-2.17, 9.0, 36.78], [-5.19, 7.99, 36.78], [-4.69, 6.49, 35.65], [-1.67, 7.49, 35.65], [-4.18, 10.0, 34.53], [-3.18, 6.99, 34.53], [-2.68, 5.48, 33.4], [-3.68, 8.5, 33.4], [-4.18, 4.98, 32.28], [-1.17, 5.98, 32.28], [-4.69, 6.47, 31.16], [-1.67, 7.48, 31.17], [-4.18, 10.01, 30.06], [-3.16, 6.94, 30.05], [-2.68, 5.46, 28.87], [-3.66, 8.47, 29.0], [-2.19, 8.93, 27.85], [-5.12, 7.92, 27.87], [-4.54, 6.56, 26.6], [-1.59, 7.53, 26.63], [-2.88, 6.48, 25.81], [-0.16, 2.97, 45.23], [1.32, 8.57, 44.66], [0.36, 1.39, 44.66], [-2.17, 3.97, 43.53], [-1.17, 0.96, 43.53], [3.36, 7.49, 42.4], [-1.68, 2.46, 42.4], [1.85, 6.99, 41.28], [-7.2, 3.97, 41.28], [1.34, 8.5, 40.16], [0.34, 1.46, 40.16], [-4.18, 10.0, 39.03], [-1.17, 0.96, 39.03], [3.35, 7.49, 37.91], [-1.67, 2.47, 37.91], [-0.16, 2.97, 36.78], [-3.18, 1.96, 36.78], [1.34, 8.5, 35.65], [0.34, 1.46, 35.65], [-2.17, 3.97, 34.53], [-1.17, 0.96, 34.53], [3.35, 7.49, 33.4], [-1.67, 2.47, 33.4], [1.84, 6.99, 32.28], [-7.2, 3.97, 32.28], [1.34, 8.51, 31.16], [0.33, 1.47, 31.16], [-2.18, 3.97, 30.01], [-1.18, 1.01, 30.03], [3.34, 7.52, 28.98], [-1.68, 2.5, 28.85], [-0.13, 2.99, 27.71], [-3.24, 2.01, 27.76], [1.23, 8.46, 26.68], [0.29, 1.43, 26.61], [-1.35, 1.22, 25.88], [1.85, 6.99, 45.23], [-0.69, 4.55, 44.66], [2.37, 5.41, 44.66], [-0.16, 7.99, 43.53], [0.84, 4.98, 43.53], [1.35, 3.47, 42.4], [0.33, 6.48, 42.4], [-0.16, 2.97, 41.28], [-5.19, 7.99, 41.28], [-0.67, 4.48, 40.16], [2.35, 5.48, 40.16], [-6.19, 5.98, 39.03], [0.84, 4.98, 39.03], [1.34, 3.47, 37.91], [0.34, 6.49, 37.91], [1.84, 6.99, 36.78], [-1.17, 5.98, 36.78], [-0.67, 4.48, 35.65], [2.35, 5.48, 35.65], [-0.16, 7.99, 34.53], [0.84, 4.98, 34.53], [1.34, 3.47, 33.4], [0.34, 6.49, 33.4], [-0.16, 2.97, 32.28], [-5.19, 7.99, 32.28], [-0.67, 4.47, 31.15], [2.34, 5.48, 31.16], [-0.16, 8.01, 30.05], [0.85, 4.96, 30.03], [1.35, 3.44, 28.91], [0.34, 6.49, 28.95], [1.86, 7.05, 27.86], [-1.12, 5.99, 27.8], [-0.61, 4.51, 26.54], [2.48, 5.49, 26.9], [0.98, 5.18, 25.96]], "relaxed_positions_A": [[-4.02, 4.02, 6.7], [-2.01, 6.03, 6.61], [-2.01, 6.03, 9.45], [-4.02, 4.02, 9.49], [-4.02, 4.02, 12.31], [-2.01, 6.03, 12.31], [-2.01, 6.03, 15.15], [-4.02, 4.02, 15.15], [-4.02, 4.02, 18.0], [-2.01, 6.03, 18.0], [-2.04, 6.13, 20.82], [-3.98, 4.0, 20.86], [-3.96, 4.19, 23.63], [-2.04, 6.07, 23.74], [-4.02, 8.04, 6.7], [-2.01, 10.05, 6.61], [-2.01, 10.05, 9.45], [-4.02, 8.04, 9.49], [-4.02, 8.04, 12.31], [-2.01, 10.05, 12.31], [-2.01, 10.05, 15.15], [-4.02, 8.04, 15.15], [-4.02, 8.04, 18.0], [-2.01, 10.05, 18.0], [-1.98, 9.99, 20.8], [-4.02, 8.1, 20.78], [-4.07, 9.04, 25.26], [-1.84, 10.16, 23.76], [-4.02, 12.06, 6.7], [-6.03, 6.03, 6.61], [-6.03, 6.03, 9.45], [-4.02, 12.06, 9.49], [0.0, 0.0, 12.31], [-6.03, 6.03, 12.31], [-6.03, 6.03, 15.15], [0.0, 0.0, 15.15], [0.0, 0.0, 18.0], [-6.03, 6.03, 18.0], [-5.96, 6.1, 20.82], [-4.02, 12.02, 20.83], [-7.81, 4.15, 23.5], [-6.02, 6.06, 23.55], [0.0, 4.02, 6.7], [2.01, 6.03, 6.61], [2.01, 6.03, 9.45], [0.0, 4.02, 9.49], [0.0, 4.02, 12.31], [2.01, 6.03, 12.31], [2.01, 6.03, 15.15], [0.0, 4.02, 15.15], [0.0, 4.02, 18.0], [2.01, 6.03, 18.0], [1.97, 6.0, 20.85], [-0.07, 4.02, 20.84], [-0.08, 3.85, 23.58], [1.71, 6.03, 23.87], [0.0, 8.04, 6.7], [-2.01, 2.01, 6.61], [-2.01, 2.01, 9.45], [0.0, 8.04, 9.49], [0.0, 8.04, 12.31], [-2.01, 2.01, 12.31], [-2.01, 2.01, 15.15], [0.0, 8.04, 15.15], [0.0, 8.04, 18.0], [-2.01, 2.01, 18.0], [-2.05, 1.94, 20.79], [0.01, 8.02, 20.83], [-0.13, 8.03, 24.74], [-2.0, 1.87, 23.74], [-4.18, 4.98, 45.24], [-2.7, 10.58, 44.68], [-3.66, 3.4, 44.67], [-6.19, 5.98, 43.54], [-5.19, 2.97, 43.54], [-0.66, 9.5, 42.41], [-5.7, 4.47, 42.41], [-2.17, 9.0, 41.29], [-3.18, 1.96, 41.29], [-2.68, 10.5, 40.17], [-3.68, 3.47, 40.17], [-0.17, 7.99, 39.05], [-5.19, 2.97, 39.05], [-0.67, 9.5, 37.92], [-5.69, 4.48, 37.92], [-4.18, 4.98, 36.8], [-7.2, 3.97, 36.8], [-2.68, 10.5, 35.67], [-3.68, 3.47, 35.67], [-6.19, 5.98, 34.54], [-5.19, 2.97, 34.54], [-0.67, 9.5, 33.42], [-5.69, 4.48, 33.42], [-2.17, 9.0, 32.29], [-3.18, 1.96, 32.29], [-2.67, 10.51, 31.18], [-3.68, 3.47, 31.16], [-6.2, 5.96, 30.05], [-5.2, 2.99, 30.04], [-0.67, 9.51, 28.94], [-5.72, 4.49, 28.89], [-4.23, 4.99, 27.73], [-7.28, 3.99, 27.8], [-2.86, 10.42, 26.79], [-3.77, 3.5, 26.51], [-5.39, 2.89, 25.92], [-2.17, 9.0, 45.24], [-4.71, 6.56, 44.68], [-1.65, 7.41, 44.67], [-4.18, 10.0, 43.54], [-3.18, 6.99, 43.54], [-2.67, 5.48, 42.41], [-3.69, 8.49, 42.41], [-4.18, 4.98, 41.29], [-1.17, 5.98, 41.29], [-4.69, 6.49, 40.17], [-1.67, 7.49, 40.17], [-2.17, 3.97, 39.05], [-3.18, 6.99, 39.05], [-2.68, 5.48, 37.92], [-3.68, 8.49, 37.92], [-2.17, 9.0, 36.8], [-5.19, 7.99, 36.8], [-4.69, 6.49, 35.67], [-1.67, 7.49, 35.67], [-4.18, 10.0, 34.54], [-3.18, 6.99, 34.54], [-2.68, 5.48, 33.42], [-3.68, 8.49, 33.42], [-4.18, 4.98, 32.29], [-1.17, 5.98, 32.29], [-4.69, 6.47, 31.17], [-1.67, 7.48, 31.18], [-4.18, 10.0, 30.07], [-3.16, 6.94, 30.07], [-2.67, 5.46, 28.88], [-3.65, 8.47, 29.02], [-2.18, 8.93, 27.86], [-5.12, 7.91, 27.88], [-4.53, 6.55, 26.61], [-1.59, 7.53, 26.63], [-2.87, 6.46, 25.8], [-0.16, 2.97, 45.24], [1.32, 8.57, 44.68], [0.36, 1.39, 44.67], [-2.17, 3.97, 43.54], [-1.17, 0.96, 43.54], [3.36, 7.49, 42.41], [-1.68, 2.46, 42.41], [1.85, 6.99, 41.29], [-7.2, 3.97, 41.29], [1.34, 8.49, 40.17], [0.34, 1.46, 40.17], [-4.18, 10.0, 39.05], [-1.17, 0.96, 39.05], [3.35, 7.49, 37.92], [-1.67, 2.47, 37.92], [-0.17, 2.97, 36.8], [-3.18, 1.96, 36.8], [1.34, 8.49, 35.67], [0.34, 1.46, 35.67], [-2.17, 3.97, 34.54], [-1.17, 0.96, 34.54], [3.35, 7.49, 33.42], [-1.67, 2.47, 33.42], [1.84, 6.99, 32.29], [-7.2, 3.97, 32.29], [1.34, 8.51, 31.17], [0.33, 1.47, 31.17], [-2.17, 3.97, 30.02], [-1.18, 1.01, 30.05], [3.34, 7.52, 29.0], [-1.68, 2.5, 28.86], [-0.13, 2.99, 27.72], [-3.24, 2.0, 27.77], [1.23, 8.46, 26.68], [0.29, 1.43, 26.61], [-1.36, 1.23, 25.88], [1.85, 6.99, 45.24], [-0.69, 4.55, 44.68], [2.37, 5.41, 44.67], [-0.16, 7.99, 43.54], [0.84, 4.98, 43.54], [1.35, 3.47, 42.41], [0.33, 6.48, 42.41], [-0.16, 2.97, 41.29], [-5.19, 7.99, 41.29], [-0.67, 4.48, 40.17], [2.35, 5.48, 40.17], [-6.19, 5.98, 39.05], [0.84, 4.98, 39.05], [1.34, 3.47, 37.92], [0.34, 6.49, 37.92], [1.84, 6.99, 36.8], [-1.17, 5.98, 36.8], [-0.67, 4.48, 35.67], [2.35, 5.48, 35.67], [-0.17, 7.99, 34.54], [0.84, 4.98, 34.54], [1.34, 3.47, 33.42], [0.34, 6.49, 33.42], [-0.17, 2.97, 32.29], [-5.19, 7.99, 32.29], [-0.67, 4.47, 31.16], [2.34, 5.47, 31.17], [-0.16, 8.0, 30.07], [0.85, 4.96, 30.04], [1.35, 3.43, 28.92], [0.34, 6.49, 28.96], [1.87, 7.04, 27.87], [-1.12, 5.99, 27.8], [-0.6, 4.52, 26.55], [2.48, 5.49, 26.91], [0.99, 5.18, 25.95]], "largest_force_eV_per_A": 0.023}, "notes_on_the_results": {"warnings": ["GaN's bare levels, and so the dipole, are those of its partly filled plane, and may be far from a real surface's. So may the line-up, where the crystals hardly bond.", "The joined cell has rearranged, moving an atom of Ca in CaS by 1.9 Å, and another search could end elsewhere.", "The crystals have begun to react or mix, and the values include that. These atoms have lost at least half of their shortest bonds to their own crystal, and are bonded to the other: 1 Ca of CaS (from S to N)."]}, "run_times": ["structure search with the learned potential PET-MAD and D3 (214 atoms): 513 s on 16 vCPUs (AMD EPYC).", "r²SCAN+rVV10 potentials and edges of a bulk crystal in our DFT code, 2 runs (2 atoms): 4 to 6 s each on 16 vCPUs (AMD EPYC).", "HSE06 band edges of a bulk crystal in our DFT code, 2 runs (2 atoms): 4 to 10 s each on 16 vCPUs (AMD EPYC, Intel Xeon).", "r²SCAN+rVV10 relaxation of a slab in our DFT code, 5 runs (70 to 214 atoms): 70 to 569 s each on 16 vCPUs (Intel Xeon).", "r²SCAN+rVV10 single point of a slab in our DFT code, 2 runs (214 atoms): 325 to 475 s each on 60 vCPUs (Intel Xeon).", "r²SCAN+rVV10 single point of a slab in our DFT code, 3 runs (70 to 144 atoms): 93 to 480 s each on 16 vCPUs (Intel Xeon)."]}